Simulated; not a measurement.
{"material": "P6₃/mmc NiAs(10-10) on P-3c1 Mg₄Nb₂O₉(0001)", "family": "metals on semiconductors and insulators", "design": {"substrate": "Mg4Nb2O9", "film": "NiAs", "fit": 1}, "method": "One abrupt interface between two stoichiometric slabs in vacuum, at 0 K, with the film strained to the substrate. Indices are on the axes of each space group's standard setting. Each crystal was relaxed beforehand in r²SCAN+rVV10 in VASP. The learned potential PET-MAD ranked its faces and endings, and with D3 chose the arrangement, and but for magnetic metals and some other magnets set the film's thinning and inner displacements and each slab's far face, which DFT holds as they are. r²SCAN+rVV10 in our DFT code (PAW, 480 eV, dipole correction) relaxed up to 6 Å on each side of the interface, and the same atoms of each slab alone, for up to three pairs of endings. The values are those of the pair with the highest work of separation less the cost of its two cuts, which is the potential's less what the bare slabs gain in DFT. Band edges are those of the unstrained bulk crystals in HSE06, plus any spin–orbit shift from r²SCAN in VASP, lined up by the atoms' potentials in each slab's middle, and followed to the interface along any field there.", "check_against_measurements": {"summary": "The barriers were compared with published measurements on 249 pairs, whatever face was measured and with a pair's two barriers related by its measured gap, and were 0.45 eV off for electrons and 0.53 for holes (root mean square), with the largest misses on wide gaps. Their differences between two substrates under one metal beat predicting none, though for electrons only narrowly without the gaps of over 5 eV, but those between two metals on one substrate didn't: they were 0.44 eV off against 0.38, though 70% of those measured at 0.2 eV or more had the right sign. The works were compared with those of 62 pairs, mostly from liquid drops on ceramics or glass and then raised by 28% (the median by which the solid metals' calculated surface energies exceed their liquids' measured surface tensions), and were 0.76 J/m² too high on average, most of all on nitrides, SiC and diamond, and their differences were worse than predicting none (1.04 against 0.54 J/m²). The dipole is unchecked. Where two metals' barriers were calculated to differ by 0.65 eV or more, the measured difference was typically a third of that, so a ranking of metals is the calculation's, and may not hold in real contacts. The 25 electron barriers that were calculated at 0.6 eV or less, with 1.5 eV or more for holes, were 0.5 eV too low on average. About a fifth of the library was added after this comparison: most of its magnets, ordered alloys and semimetals, every crystal of over 24 atoms, and those with Pr, Nd or a noble gas. Eleven electron barriers with those metals, seven of them Cr's, were then 0.77 eV off, or 0.43 without Cr on BN, which was 2.2 eV too low. Three more were stopped unfinished.", "properties": {"electron barrier": {"bar": "missed, with an error in a change of substrate of 0.63 eV, against a bar of 0.40 and 1.31 for predicting no change", "least_change_taken_as_resolved": "0.65 eV"}, "hole barrier": {"bar": "missed, with an error in a change of substrate of 0.80 eV, against a bar of 0.40 and 1.71 for predicting no change", "least_change_taken_as_resolved": "0.8 eV"}}, "failed": {"a barrier's change between two metals on one substrate": "an error of 0.44 eV, against a bar of 0.40 and 0.38 for predicting no change", "work of separation": "an error in a change of 1.04 J/m², against a bar of 0.45 and 0.54 for predicting no change"}}, "known_limit": "Against measurements of liquid metals on crystals with a gap, this method's works of separation did worse than predicting no change. They are those of ideal, clean faces, and can be many times the measured ones, above all on diamond, SiC and nitrides.", "warnings": ["Only those faces of Mg₄Nb₂O₉ that have small cells were tried, so it may have one of lower energy.", "Nothing tests how far the two crystals would react in time, or whether this interface could be grown. Other faces, endings or oxygen contents can give very different values."], "substrate": {"formula": "Mg4Nb2O9", "space_group": "P-3c1", "lattice_lengths_A": [5.138, 5.138, 13.939], "face": "(0001)", "cells_in_the_ending": 1, "outer_planes_before_relaxing": "Mg, O₃ at 0.9 Å, Nb at 1.7 Å, Mg at 2.4 Å", "on_the_relaxed_bare_face": "each element's outermost atom lies at a depth of 0.0 Å for Mg, 0.3 Å for O and 1.1 Å for Nb", "hse06_gap_eV": 5.25, "r2scan_rvv10_gap_without_spin_orbit_coupling_eV": 4.14, "spin_orbit_coupling_included": true, "bare_ionisation_energy_eV": 6.45, "bare_electron_affinity_eV": 1.2}, "film": {"formula": "NiAs", "space_group": "P6_3/mmc", "lattice_lengths_A": [3.593, 3.593, 4.999], "face": "(10-10)", "cells_in_the_ending": 1, "outer_planes_before_relaxing": "As, Ni₂ at 1.0 Å, As at 2.1 Å", "on_the_relaxed_bare_face": "each element's outermost atom lies at a depth of 0.0 Å for As and 1.1 Å for Ni", "note": "The lattice lengths are the unstrained crystal's, and the bare levels the strained film's.", "bare_work_function_eV": 5.04}, "fit": "5 cells of NiAs(10-10) on 4 of Mg₄Nb₂O₉(0001), with [0001] along [11-20], in 91.4 Å² and 260 atoms; the film is strained by +2.8% and −0.9% in the plane and −0.8% along its normal", "values": {"electron_barrier_eV": 3.69, "hole_barrier_eV": 1.55, "work_of_separation_J_per_m2": 0.44, "shortest_distance_across_A": 2.75, "interface_dipole_eV": 0.14}, "standard_errors": {}, "definitions": {"electron_barrier_eV": "The substrate's conduction edge less the Fermi level.", "hole_barrier_eV": "The Fermi level less the substrate's valence edge.", "work_of_separation_J_per_m2": "The energy to part the interface into two relaxed slabs, with the film still strained.", "shortest_distance_across_A": "The shortest distance between an atom of the substrate and one of the film.", "interface_dipole_eV": "How far joining raises the film's levels against the substrate's, from where a common vacuum level puts them."}, "search": ["the learned potential PET-MAD, with D3's dispersion, relaxed 32 placings, and has a work of separation of 0.65 J/m² for this one", "Mg₄Nb₂O₉ ends, before relaxing and in one cell of its face, in Mg, O₃ at 0.9 Å, Nb at 1.7 Å, Mg at 2.4 Å", "NiAs ends, before relaxing and in one cell of its face, in As, Ni₂ at 1.0 Å, As at 2.1 Å"], "other_endings": [], "bonding": "shortest distance across 2.75 Å (As–Mg, the film's atom first); contacts within 1.17 times their covalent radii and 0.7 Å of both atoms' shortest: As–Mg 4.4 per nm² at 2.75–2.99 Å", "structure": {"cell_A": [[5.138, 0.0, 0.0], [0.0, 17.798, 0.0], [0.0, 0.0, 46.08]], "symbols": "Mg O O O Nb Mg O O O Mg Nb O O O Mg Mg O O O Nb Mg O O O Mg Nb O O O Mg Mg O O O Nb Mg O O O Mg Nb O O O Mg Mg O O O Nb Mg O O O Mg Nb O O O Mg Mg O O O Nb Mg O O O Mg Nb O O O Mg Mg O O O Nb Mg O O O Mg Nb O O O Mg Mg O O O Nb Mg O O O Mg Nb O O O Mg Mg O O O Nb Mg O O O Mg Nb O O O Mg Mg O O O Nb Mg O O O Mg Nb O O O Mg Mg O O O Nb Mg O O O Mg Nb O O O Mg Mg O O O Nb Mg O O O Mg Nb O O O Mg Mg O O O Nb Mg O O O Mg Nb O O O Mg As Ni Ni As As Ni Ni As As Ni Ni As As Ni Ni As As Ni Ni As As Ni Ni As As Ni Ni As As Ni Ni As As Ni Ni As As Ni Ni As As Ni Ni As As Ni Ni As As Ni Ni As As Ni Ni As As Ni Ni As As Ni Ni As As Ni Ni As As Ni Ni As As Ni Ni As As Ni Ni As", "substrate_atoms": 180, "positions_from_the_learned_potential_A": [[5.14, 2.96, 6.59], [4.18, 1.39, 6.93], [1.68, 0.13, 6.94], [1.84, 2.92, 6.94], [5.14, 17.8, 7.75], [2.57, 1.48, 8.32], [3.32, 3.15, 9.25], [0.74, 1.3, 9.25], [3.63, 17.79, 9.25], [5.14, 2.97, 10.12], [0.0, 17.8, 10.76], [1.6, 3.03, 11.57], [4.28, 4.32, 11.57], [4.39, 1.55, 11.57], [2.57, 1.48, 12.52], [5.14, 2.97, 12.98], [0.97, 1.42, 13.92], [3.42, 0.13, 13.92], [3.32, 2.9, 13.92], [0.0, 0.0, 14.72], [2.57, 1.48, 15.42], [4.39, 1.29, 16.23], [1.82, 3.16, 16.23], [1.49, 0.0, 16.23], [5.14, 2.97, 17.05], [0.0, 0.0, 17.74], [3.54, 3.03, 18.54], [0.85, 4.32, 18.54], [0.75, 1.55, 18.54], [2.57, 1.48, 19.49], [5.14, 2.97, 19.95], [4.17, 1.42, 20.89], [1.72, 0.13, 20.89], [1.82, 2.9, 20.89], [0.0, 0.0, 21.72], [2.57, 1.49, 22.39], [3.34, 3.16, 23.22], [0.72, 1.32, 23.2], [3.63, 0.0, 23.2], [0.01, 2.98, 24.2], [5.11, 0.02, 24.71], [1.66, 3.03, 25.53], [4.27, 4.37, 25.55], [4.38, 1.52, 25.56], [2.56, 1.47, 26.14], [2.57, 7.41, 6.59], [1.61, 5.84, 6.93], [4.25, 4.58, 6.94], [4.41, 7.37, 6.94], [2.57, 4.45, 7.75], [5.14, 5.93, 8.32], [0.76, 7.6, 9.25], [3.31, 5.75, 9.25], [1.06, 4.44, 9.25], [2.57, 7.42, 10.12], [2.57, 4.45, 10.76], [4.17, 7.48, 11.57], [1.72, 8.77, 11.57], [1.82, 6.0, 11.57], [5.14, 5.93, 12.52], [2.57, 7.42, 12.98], [3.54, 5.87, 13.92], [0.85, 4.58, 13.92], [0.75, 7.35, 13.92], [2.57, 4.45, 14.72], [5.14, 5.93, 15.42], [1.82, 5.74, 16.23], [4.39, 7.61, 16.23], [4.06, 4.45, 16.23], [2.57, 7.42, 17.05], [2.57, 4.45, 17.74], [0.97, 7.48, 18.54], [3.42, 8.77, 18.54], [3.32, 6.0, 18.54], [5.14, 5.93, 19.49], [2.57, 7.42, 19.95], [1.6, 5.87, 20.89], [4.28, 4.58, 20.89], [4.39, 7.35, 20.89], [2.57, 4.45, 21.72], [0.0, 5.93, 22.39], [0.76, 7.6, 23.2], [3.31, 5.75, 23.21], [1.08, 4.43, 23.21], [2.56, 7.41, 24.18], [2.59, 4.45, 24.73], [4.2, 7.47, 25.52], [1.69, 8.79, 25.51], [1.8, 5.95, 25.52], [0.01, 5.95, 26.19], [5.14, 11.86, 6.59], [4.18, 10.28, 6.93], [1.68, 9.03, 6.94], [1.84, 11.82, 6.94], [5.14, 8.9, 7.75], [2.57, 10.38, 8.32], [3.32, 12.05, 9.25], [0.74, 10.2, 9.25], [3.63, 8.89, 9.25], [5.14, 11.86, 10.12], [0.0, 8.9, 10.76], [1.6, 11.93, 11.57], [4.28, 13.22, 11.57], [4.39, 10.45, 11.57], [2.57, 10.38, 12.52], [5.14, 11.87, 12.98], [0.97, 10.32, 13.92], [3.42, 9.03, 13.92], [3.32, 11.8, 13.92], [-0.0, 8.9, 14.72], [2.57, 10.38, 15.42], [4.39, 10.19, 16.23], [1.82, 12.06, 16.23], [1.49, 8.9, 16.23], [5.14, 11.87, 17.05], [-0.0, 8.9, 17.74], [3.54, 11.93, 18.54], [0.85, 13.22, 18.54], [0.75, 10.45, 18.54], [2.57, 10.38, 19.49], [5.14, 11.87, 19.95], [4.17, 10.32, 20.89], [1.72, 9.03, 20.89], [1.82, 11.8, 20.89], [0.0, 8.9, 21.72], [2.57, 10.38, 22.38], [3.33, 12.05, 23.19], [0.73, 10.2, 23.2], [3.63, 8.88, 23.21], [5.13, 11.86, 24.16], [5.13, 8.88, 24.72], [1.62, 11.94, 25.46], [4.25, 13.23, 25.51], [4.38, 10.4, 25.53], [2.56, 10.39, 26.05], [2.57, 16.31, 6.59], [1.61, 14.73, 6.93], [4.25, 13.48, 6.94], [4.41, 16.27, 6.94], [2.57, 13.35, 7.75], [5.14, 14.83, 8.32], [0.76, 16.5, 9.25], [3.31, 14.65, 9.25], [1.06, 13.34, 9.25], [2.57, 16.31, 10.12], [2.57, 13.35, 10.76], [4.17, 16.38, 11.57], [1.72, 17.67, 11.57], [1.82, 14.9, 11.57], [5.14, 14.83, 12.52], [2.57, 16.31, 12.98], [3.54, 14.77, 13.92], [0.85, 13.48, 13.92], [0.75, 16.25, 13.92], [2.57, 13.35, 14.72], [5.14, 14.83, 15.42], [1.82, 14.64, 16.23], [4.39, 16.51, 16.23], [4.06, 13.35, 16.23], [2.57, 16.31, 17.05], [2.57, 13.35, 17.74], [0.97, 16.38, 18.54], [3.42, 17.67, 18.54], [3.32, 14.9, 18.54], [5.14, 14.83, 19.49], [2.57, 16.31, 19.95], [1.6, 14.77, 20.89], [4.28, 13.48, 20.89], [4.39, 16.25, 20.89], [2.57, 13.35, 21.71], [5.14, 14.83, 22.37], [0.75, 16.51, 23.2], [3.31, 14.66, 23.19], [1.07, 13.34, 23.18], [2.56, 16.33, 24.15], [2.57, 13.36, 24.7], [4.2, 16.4, 25.52], [1.69, 17.71, 25.45], [1.81, 14.88, 25.46], [5.13, 14.83, 26.02], [3.8, 5.6, 39.49], [2.57, 7.38, 38.43], [5.03, 7.38, 38.43], [1.23, 9.16, 37.66], [3.8, 7.38, 36.46], [2.51, 9.16, 35.51], [5.09, 9.16, 35.51], [1.23, 7.38, 34.49], [3.8, 5.6, 33.46], [2.53, 7.4, 32.41], [5.09, 7.36, 32.48], [1.21, 9.16, 31.52], [4.07, 7.45, 30.3], [2.5, 5.87, 29.54], [0.02, 5.53, 29.47], [1.03, 7.45, 28.43], [3.8, 9.16, 39.49], [2.57, 10.94, 38.43], [5.03, 10.94, 38.43], [1.23, 12.72, 37.66], [3.8, 10.94, 36.46], [2.51, 12.72, 35.51], [5.09, 12.72, 35.51], [1.23, 10.94, 34.49], [3.8, 9.16, 33.46], [2.51, 10.93, 32.5], [5.08, 10.94, 32.42], [1.23, 12.72, 31.54], [3.5, 10.96, 30.32], [2.46, 8.94, 29.55], [0.0, 9.48, 29.53], [1.52, 10.97, 28.48], [3.8, 12.72, 39.49], [2.57, 14.5, 38.43], [5.03, 14.5, 38.43], [1.23, 16.28, 37.66], [3.8, 14.5, 36.46], [2.51, 16.28, 35.51], [5.09, 16.28, 35.51], [1.23, 14.5, 34.49], [3.8, 12.72, 33.46], [2.52, 14.5, 32.42], [5.08, 14.51, 32.5], [1.25, 16.28, 31.52], [4.1, 14.47, 30.32], [2.46, 13.0, 29.56], [0.0, 12.42, 29.56], [0.95, 14.46, 28.5], [3.8, 16.28, 39.49], [2.57, 0.26, 38.43], [5.03, 0.26, 38.43], [1.23, 2.04, 37.66], [3.8, 0.26, 36.46], [2.51, 2.04, 35.51], [5.09, 2.04, 35.51], [1.23, 0.26, 34.49], [3.8, 16.28, 33.46], [2.51, 0.28, 32.48], [5.07, 0.25, 32.42], [1.19, 2.05, 31.48], [3.55, 0.19, 30.3], [2.47, 15.96, 29.55], [0.0, 16.48, 29.54], [1.46, 0.2, 28.47], [3.8, 2.04, 39.49], [2.57, 3.82, 38.43], [5.03, 3.82, 38.43], [1.23, 5.6, 37.66], [3.8, 3.82, 36.46], [2.51, 5.6, 35.51], [5.09, 5.6, 35.51], [1.23, 3.82, 34.49], [3.8, 2.04, 33.46], [2.52, 3.8, 32.45], [5.07, 3.85, 32.43], [1.28, 5.59, 31.47], [3.79, 3.83, 30.26], [2.44, 2.12, 29.48], [5.1, 1.82, 29.53], [1.16, 3.78, 28.47]], "relaxed_positions_A": [[5.14, 2.96, 6.59], [4.18, 1.39, 6.93], [1.68, 0.13, 6.94], [1.84, 2.92, 6.94], [5.14, 17.8, 7.75], [2.57, 1.48, 8.32], [3.32, 3.15, 9.25], [0.74, 1.3, 9.25], [3.63, 17.79, 9.25], [5.14, 2.97, 10.12], [0.0, 17.8, 10.76], [1.6, 3.03, 11.57], [4.28, 4.32, 11.57], [4.39, 1.55, 11.57], [2.57, 1.48, 12.52], [5.14, 2.97, 12.98], [0.97, 1.42, 13.92], [3.42, 0.13, 13.92], [3.32, 2.9, 13.92], [0.0, 0.0, 14.72], [2.57, 1.48, 15.42], [4.39, 1.29, 16.23], [1.82, 3.16, 16.23], [1.49, 0.0, 16.23], [5.14, 2.97, 17.05], [0.0, 0.0, 17.74], [3.54, 3.03, 18.54], [0.85, 4.32, 18.54], [0.75, 1.55, 18.54], [2.57, 1.48, 19.49], [5.14, 2.97, 19.95], [4.17, 1.42, 20.89], [1.72, 0.13, 20.89], [1.82, 2.9, 20.89], [0.0, 0.0, 21.7], [2.57, 1.49, 22.37], [3.33, 3.15, 23.22], [0.74, 1.32, 23.21], [3.63, 0.01, 23.21], [0.01, 2.98, 24.18], [5.12, 0.02, 24.69], [1.64, 3.06, 25.55], [4.25, 4.34, 25.55], [4.42, 1.53, 25.56], [2.59, 1.48, 25.99], [2.57, 7.41, 6.59], [1.61, 5.84, 6.93], [4.25, 4.58, 6.94], [4.41, 7.37, 6.94], [2.57, 4.45, 7.75], [5.14, 5.93, 8.32], [0.76, 7.6, 9.25], [3.31, 5.75, 9.25], [1.06, 4.44, 9.25], [2.57, 7.42, 10.12], [2.57, 4.45, 10.76], [4.17, 7.48, 11.57], [1.72, 8.77, 11.57], [1.82, 6.0, 11.57], [5.14, 5.93, 12.52], [2.57, 7.42, 12.98], [3.54, 5.87, 13.92], [0.85, 4.58, 13.92], [0.75, 7.35, 13.92], [2.57, 4.45, 14.72], [5.14, 5.93, 15.42], [1.82, 5.74, 16.23], [4.39, 7.61, 16.23], [4.06, 4.45, 16.23], [2.57, 7.42, 17.05], [2.57, 4.45, 17.74], [0.97, 7.48, 18.54], [3.42, 8.77, 18.54], [3.32, 6.0, 18.54], [5.14, 5.93, 19.49], [2.57, 7.42, 19.95], [1.6, 5.87, 20.89], [4.28, 4.58, 20.89], [4.39, 7.35, 20.89], [2.57, 4.45, 21.71], [-0.0, 5.93, 22.37], [0.76, 7.59, 23.21], [3.32, 5.76, 23.22], [1.07, 4.45, 23.21], [2.56, 7.42, 24.16], [2.58, 4.46, 24.71], [4.18, 7.5, 25.52], [1.68, 8.77, 25.53], [1.82, 5.95, 25.54], [-0.01, 5.94, 26.03], [5.14, 11.86, 6.59], [4.18, 10.28, 6.93], [1.68, 9.03, 6.94], [1.84, 11.82, 6.94], [5.14, 8.9, 7.75], [2.57, 10.38, 8.32], [3.32, 12.05, 9.25], [0.74, 10.2, 9.25], [3.63, 8.89, 9.25], [5.14, 11.86, 10.12], [0.0, 8.9, 10.76], [1.6, 11.93, 11.57], [4.28, 13.22, 11.57], [4.39, 10.45, 11.57], [2.57, 10.38, 12.52], [5.14, 11.87, 12.98], [0.97, 10.32, 13.92], [3.42, 9.03, 13.92], [3.32, 11.8, 13.92], [0.0, 8.9, 14.72], [2.57, 10.38, 15.42], [4.39, 10.19, 16.23], [1.82, 12.06, 16.23], [1.49, 8.9, 16.23], [5.14, 11.87, 17.05], [0.0, 8.9, 17.74], [3.54, 11.93, 18.54], [0.85, 13.22, 18.54], [0.75, 10.45, 18.54], [2.57, 10.38, 19.49], [5.14, 11.87, 19.95], [4.17, 10.32, 20.89], [1.72, 9.03, 20.89], [1.82, 11.8, 20.89], [0.0, 8.9, 21.71], [2.57, 10.38, 22.36], [3.32, 12.04, 23.2], [0.75, 10.2, 23.21], [3.63, 8.9, 23.22], [5.14, 11.86, 24.15], [5.13, 8.89, 24.7], [1.61, 11.96, 25.49], [4.23, 13.21, 25.52], [4.42, 10.41, 25.53], [2.58, 10.39, 25.91], [2.57, 16.31, 6.59], [1.61, 14.73, 6.93], [4.25, 13.48, 6.94], [4.41, 16.27, 6.94], [2.57, 13.35, 7.75], [5.14, 14.83, 8.32], [0.76, 16.5, 9.25], [3.31, 14.65, 9.25], [1.06, 13.34, 9.25], [2.57, 16.31, 10.12], [2.57, 13.35, 10.76], [4.17, 16.38, 11.57], [1.72, 17.67, 11.57], [1.82, 14.9, 11.57], [5.14, 14.83, 12.52], [2.57, 16.31, 12.98], [3.54, 14.77, 13.92], [0.85, 13.48, 13.92], [0.75, 16.25, 13.92], [2.57, 13.35, 14.72], [5.14, 14.83, 15.42], [1.82, 14.64, 16.23], [4.39, 16.51, 16.23], [4.06, 13.35, 16.23], [2.57, 16.31, 17.05], [2.57, 13.35, 17.74], [0.97, 16.38, 18.54], [3.42, 17.67, 18.54], [3.32, 14.9, 18.54], [5.14, 14.83, 19.49], [2.57, 16.31, 19.95], [1.6, 14.77, 20.89], [4.28, 13.48, 20.89], [4.39, 16.25, 20.89], [2.57, 13.35, 21.7], [5.14, 14.83, 22.35], [0.75, 16.5, 23.2], [3.33, 14.66, 23.2], [1.06, 13.35, 23.2], [2.56, 16.32, 24.15], [2.57, 13.35, 24.69], [4.19, 16.43, 25.53], [1.68, 17.69, 25.48], [1.83, 14.88, 25.49], [5.12, 14.83, 25.88], [3.8, 5.59, 39.46], [2.57, 7.37, 38.4], [5.03, 7.38, 38.4], [1.23, 9.15, 37.63], [3.81, 7.37, 36.43], [2.51, 9.15, 35.48], [5.1, 9.16, 35.48], [1.24, 7.37, 34.46], [3.81, 5.59, 33.43], [2.54, 7.4, 32.4], [5.1, 7.34, 32.44], [1.21, 9.15, 31.46], [4.08, 7.44, 30.23], [2.54, 5.86, 29.47], [0.06, 5.53, 29.41], [1.04, 7.47, 28.37], [3.8, 9.15, 39.46], [2.57, 10.93, 38.4], [5.03, 10.94, 38.4], [1.23, 12.71, 37.63], [3.81, 10.93, 36.43], [2.51, 12.71, 35.48], [5.1, 12.72, 35.48], [1.24, 10.93, 34.46], [3.81, 9.15, 33.43], [2.52, 10.92, 32.46], [5.08, 10.94, 32.39], [1.24, 12.71, 31.48], [3.51, 10.96, 30.26], [2.48, 8.95, 29.51], [0.01, 9.49, 29.47], [1.54, 10.97, 28.41], [3.8, 12.71, 39.46], [2.57, 14.49, 38.4], [5.03, 14.5, 38.4], [1.23, 16.27, 37.63], [3.81, 14.49, 36.43], [2.51, 16.27, 35.48], [5.1, 16.27, 35.48], [1.24, 14.49, 34.46], [3.81, 12.71, 33.43], [2.54, 14.49, 32.39], [5.09, 14.5, 32.46], [1.26, 16.28, 31.47], [4.11, 14.46, 30.26], [2.47, 13.0, 29.5], [0.01, 12.4, 29.5], [0.95, 14.45, 28.42], [3.8, 16.27, 39.46], [2.57, 0.25, 38.4], [5.03, 0.26, 38.4], [1.23, 2.03, 37.63], [3.81, 0.25, 36.43], [2.51, 2.03, 35.48], [5.1, 2.04, 35.48], [1.24, 0.25, 34.46], [3.81, 16.27, 33.43], [2.51, 0.29, 32.45], [5.07, 0.23, 32.4], [1.16, 2.04, 31.43], [3.55, 0.19, 30.24], [2.48, 15.94, 29.49], [0.01, 16.47, 29.5], [1.48, 0.15, 28.4], [3.8, 2.03, 39.46], [2.57, 3.81, 38.4], [5.03, 3.82, 38.4], [1.23, 5.59, 37.63], [3.81, 3.81, 36.43], [2.51, 5.59, 35.48], [5.1, 5.6, 35.48], [1.24, 3.81, 34.46], [3.81, 2.03, 33.43], [2.53, 3.77, 32.42], [5.08, 3.86, 32.41], [1.32, 5.58, 31.42], [3.81, 3.83, 30.18], [2.45, 2.11, 29.44], [5.1, 1.79, 29.45], [1.13, 3.73, 28.37]], "largest_force_eV_per_A": 0.06}, "run_times": ["structure search with the learned potential PET-MAD and D3 (260 atoms): 547 s on 16 vCPUs (AMD EPYC).", "r²SCAN+rVV10 potentials and edges of a bulk crystal in our DFT code (30 atoms): 8 s on 16 vCPUs (AMD EPYC).", "HSE06 band edges of a bulk crystal in our DFT code (30 atoms): 11 s on 60 vCPUs (AMD EPYC).", "r²SCAN+rVV10 relaxation of a slab in our DFT code, 3 runs (80 to 260 atoms): 126 to 2,527 s each on 16 vCPUs (Intel Xeon).", "r²SCAN+rVV10 single point of a slab in our DFT code, 3 runs (80 to 260 atoms): 146 to 633 s each on 16 vCPUs (Intel Xeon)."]}